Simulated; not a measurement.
{"formula": "CsEu2Cl6", "space_group": "P-31m", "property": "magnetic ground state among collinear orders", "method": {"name": "r²SCAN+rVV10", "program": "dft", "known_error": "On compounds whose moments are Eu's in our tests, it told rightly whether a magnet has a net moment or is an antiferromagnet in 40 of 65, gave a net moment to 25 of the 51 antiferromagnets, and gave moments to all 6 that have no magnetic order. Its competing phases and elements may have used any of our builds. Put on one zero, their energies agreed within 0.13 meV per atom in nine of ten, but about one magnetic run in fifty ended in another state."}, "notes": ["The moments are spins alone, and a site's is that within a sphere whose radius is about 0.4 of its atom's shortest bond.", "The polarisation is averaged over about 0.1 eV.", "r²SCAN can make the volume of a compound of divalent Eu 5% too small."], "caution": "Some of these results are doubtful; see the notes after them.", "structure": {"cell": {"a": 7.343, "c": 7.05}, "sites": [["Cs", "1a", 0, 0, 0], ["Eu", "2d", "1/3", "2/3", 0.5], ["Cl", "6k", 0.3839, 0, 0.2781]], "relaxed_in": "r²SCAN+rVV10", "starting_structure": "a guess, made by putting other elements into another crystal's structure, and relaxing or resizing it with learned potentials"}, "values": {"magnetic_order": "ferromagnetic", "kind_of_order_is_decided_in_this_method": false, "net_moment_μB_per_formula_unit": 13.0, "magnetisation_T": 0.46, "site_moments_μB": {"Eu": 6.45}, "spin_polarisation_at_fermi_level_percent": 100, "whole_band_gap_of_the_insulating_spin_eV": 6.3, "list_of_orders": [{"order": "parallel spins", "energy_meV_per_magnetic_atom": 0}, {"order": "spins opposed in none of the Eu–Eu pairs at 4.24 Å and all at 7.05 Å", "energy_meV_per_magnetic_atom": 0.0}, {"order": "spins opposed in 1/3 of the Eu–Eu pairs at 4.24 Å and none at 7.05 Å", "energy_meV_per_magnetic_atom": 3.3}, {"order": "spins opposed in 1/3 of the Eu–Eu pairs at 4.24 Å and all at 7.05 Å", "energy_meV_per_magnetic_atom": 3.3}, {"order": "spins opposed in all of the Eu–Eu pairs at 4.24 Å and none at 7.05 Å", "energy_meV_per_magnetic_atom": 12.1}]}, "ground_state": {"method": "r²SCAN+rVV10", "program": "dft", "energy_above_hull_meV_per_atom": 36}, "notes_on_the_results": {"notes": ["By their coarse meshes of k-points, the list's energies can be several meV off.", "The magnetic order is undecided, since the lowest states are too close to rank with confidence. One of them has opposed spins and no net moment, and the values are for another.", "This is the lowest state found from 17 collinear starts. The list's distances and energies, per Eu, are from rougher runs with fewer k-points, on the structure relaxed from parallel spins. With the full k-points, and relaxed only where that promised a gain, the best other state lies within 0.1 meV per Eu of it. The list leaves out further states, from +7.1 up.", "It is a half-metal, with its gap in the minority spin. r²SCAN puts europium's filled 4f states too high, which often closes a gap, and then makes its magnetic order and spin polarisation unreliable. In that functional the crystal's electrons nearly fill whole bands, so the real one may well be a semiconductor.", "r²SCAN+rVV10 can choose the wrong magnetic order in a metal."]}}